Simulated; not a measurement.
{"series": "Ti clusters on hydroxylated α-Al₂O₃(0001), with 15.3 bridging OH per nm²", "what_changes": "the number of atoms", "about": "These values are gathered from the members' own records, and the series may have further members that aren't given here. A pair of members is compared in the methods that have both. The methods disagree on it if two put it in opposite orders, each by more than any stated margin, and it's otherwise too close to tell if one is within that margin. Signs are counted likewise. A percentage is null where the mean size is within the margin. Agreement between methods doesn't show that they're right.", "quantities": [{"quantity": "energy per atom over the bulk metal, in eV", "methods_and_checks": ["Slab DFT in our DFT code, on the lowest flat and heaped clusters that a search with learned potentials and DFT found. Each semilocal method relaxed those, and any hybrid's or VASP's values are single points. A positive binding is a gain. One that breaks or much stretches a bond of the slab counts as reacted, and is used only where no other was found, or where most clusters react. A cluster is heaped if an atom sits on top of others, or stands over 1.2 Å above one and clearly further from the slab, so an upright one counts. Any other is called flat, and can be tilted, puckered or even three-dimensional. Either may be a saddle. This method missed our own marks against measurements. In r²SCAN+rVV10, dimers' binding on metals had a median error of 47% (0.09 eV; always guessing the measured median gives 34%), too strong in 6 of 14, with the right sign in 10 of 11 changes over 0.1 eV. Lone atoms' binding, nearly all on metals, had a median error of 26% (0.53 eV; always guessing the measured median gives 15%), too strong in 21 of 26, with the right sign in 48 of 62 changes over 0.1 eV. Whether the flat cluster of six is the lower gave the observed wetting in 50 of 59 pairs, and wrongly said 'wets' in 9 and 'does not wet' in 0, while guessing that metals alone are wetted gets 50. No nitride, silica or passivated face was among these. The search can miss a form's lowest cluster, and the slab, its mesh or a sheet's cell can be too small. A search of twice the effort from another seed, on 25 random pairs whose surface mostly stays intact, ended over 0.1 eV lower for 8 of 129 structures and as much higher for 1 (by at most 1.2 eV, or 11% of that one's binding against free atoms). It found 6 forms that the first hadn't, and missed 3. With a denser mesh (and a metal one layer thicker) or a wider sheet, the binding per atom of 12 clusters of four against free atoms moved by at most 0.09 eV (2%). Heaped less flat moved by at most 0.11 eV (10% of its mean size), but for one case whose new search missed the lowest heap, by 2.0 eV."], "members": [{"member": "2 atoms", "note": "The surface reacts, and a lower structure may well have been missed.", "r²SCAN+rVV10": 0.11, "PBEsol": 0.69, "rev-vdW-DF2": 0.41}, {"member": "3 atoms", "note": "The surface reacts, and a lower structure may well have been missed.", "r²SCAN+rVV10": -0.39, "PBEsol": 0.06, "rev-vdW-DF2": -0.17}], "agreement": {"margin": 0.04, "all methods": {"on_each_member's_sign": {"agree": 1, "disagree": 1}, "on_each_pair's_order": {"agree": 1, "disagree": 0}}, "PBEsol against r²SCAN+rVV10": {"on_each_member's_sign": {"agree": 1, "disagree": 1}, "on_each_pair's_order": {"agree": 1, "disagree": 0}, "mean_difference": 0.515, "mean_absolute_difference_as_percent_of_the_mean_size": 206.0, "mean_absolute_difference_in_changes_between_members_as_percent_of_their_mean_size": 26.0}, "rev-vdW-DF2 against r²SCAN+rVV10": {"on_each_member's_sign": {"agree": 2, "disagree": 0}, "on_each_pair's_order": {"agree": 1, "disagree": 0}, "mean_difference": 0.26, "mean_absolute_difference_as_percent_of_the_mean_size": 104.0, "mean_absolute_difference_in_changes_between_members_as_percent_of_their_mean_size": 16.0}}}]}